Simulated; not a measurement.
{"material": "amorphous Al₆₁Si₃₉ oxide", "family": "silicate, aluminate and oxynitride glasses", "design": {"Al": 61, "Mg": 0, "Sr": 0, "La": 0, "Y": 0, "Sc": 0, "Ta": 0, "Ti": 0, "nitrogen": 0}, "nominal_atomic_percent": {"Al": 22.64, "Si": 14.47, "O": 62.89}, "method": "One small cell of this glass, which a learned potential quenched from the melt. r²SCAN in the DFT code relaxed the atoms without spin, in a cell whose volume the potential had set, and HSE06 was run on the result. A gap lies between a cell's highest filled and lowest empty levels at Γ, so tail and defect states count. The formation energy is from the elements' crystals and O₂ and N₂ molecules, with no correction. The quench is many orders of magnitude faster than any real melt's, and the glass has no hydrogen or pores, so a deposited film may be denser or lighter. This composition may crystallise or unmix when it is really melted.", "check_against_measurements": "None of these values has been checked against measurements.", "atoms_in_the_cell": {"Al": 18, "O": 49, "Si": 11}, "shows_crystalline_order": false, "formation_energy_ev_per_atom": -3.021, "r2scan_gap_ev": 4.791, "hse06_gap_ev": 5.899, "relaxation": {"converged": true, "steps": 5, "energy_change_ev": -0.067, "largest_force_left_ev_per_angstrom": 0.024}, "structure_from_the_learned_potential": {"cubic_cell_side_angstrom": 10.004, "positions_angstrom": {"Al": [[8.324, 7.734, 4.693], [0.634, 9.611, 0.6], [0.89, 9.911, 3.729], [0.904, 4.727, 8.061], [0.65, 6.332, 0.638], [2.77, 4.319, 4.766], [3.658, 5.737, 7.49], [1.475, 2.079, 4.985], [4.071, 1.682, 3.953], [8.228, 9.891, 1.872], [2.776, 1.676, 1.567], [5.287, 6.549, 5.451], [6.172, 1.798, 2.149], [5.987, 9.492, 5.405], [5.582, 1.484, 7.731], [9.321, 4.6, 5.433], [8.542, 4.291, 8.896], [8.266, 1.631, 4.401]], "O": [[9.979, 9.584, 2.237], [4.604, 9.929, 4.28], [9.348, 4.597, 7.228], [8.989, 6.161, 4.826], [6.413, 3.161, 1.174], [1.001, 3.91, 5.105], [5.111, 9.806, 6.965], [6.47, 0.105, 1.322], [1.937, 0.676, 0.49], [3.205, 2.63, 5.197], [1.507, 0.466, 5.87], [4.791, 5.239, 1.119], [2.987, 3.31, 0.639], [8.866, 2.613, 9.092], [9.966, 1.469, 4.299], [6.956, 0.888, 8.556], [5.028, 8.81, 9.395], [7.28, 0.547, 5.271], [4.188, 1.884, 8.692], [3.142, 4.343, 3.067], [6.828, 7.678, 0.756], [1.032, 7.973, 9.806], [4.441, 8.556, 1.925], [6.67, 7.844, 5.451], [0.448, 8.296, 7.255], [3.562, 5.438, 5.807], [9.332, 6.829, 1.544], [2.209, 5.824, 1.099], [4.407, 1.554, 2.176], [7.113, 5.557, 2.173], [0.024, 5.129, 9.532], [2.263, 8.805, 3.501], [4.772, 7.141, 7.246], [5.929, 2.73, 6.602], [7.129, 5.03, 9.555], [2.89, 8.703, 7.995], [8.988, 0.115, 0.057], [1.957, 6.242, 7.961], [9.357, 0.59, 7.44], [8.035, 3.33, 5.008], [1.951, 3.374, 8.126], [4.387, 7.371, 4.244], [4.152, 4.574, 8.614], [7.839, 1.395, 2.728], [6.111, 5.044, 5.278], [5.708, 2.596, 3.995], [2.191, 1.435, 3.288], [9.6, 9.003, 5.002], [7.811, 8.228, 2.999]], "Si": [[5.637, 8.787, 0.867], [7.793, 6.983, 1.885], [6.346, 4.726, 0.95], [8.512, 1.092, 8.768], [3.35, 3.212, 8.937], [1.583, 7.839, 8.256], [0.193, 9.674, 6.41], [3.311, 4.766, 1.538], [3.839, 8.626, 3.453], [6.352, 3.475, 5.265], [4.489, 8.63, 7.918]]}}, "structure_relaxed_by_dft": {"cubic_cell_side_angstrom": 10.004, "positions_angstrom": {"Al": [[8.308, 7.719, 4.689], [0.644, 9.616, 0.611], [0.897, 9.898, 3.741], [0.9, 4.717, 8.085], [0.652, 6.331, 0.652], [2.766, 4.311, 4.782], [3.682, 5.723, 7.512], [1.466, 2.077, 4.953], [4.06, 1.678, 3.946], [8.23, 9.929, 1.846], [2.777, 1.664, 1.562], [5.281, 6.547, 5.43], [6.164, 1.815, 2.141], [5.98, 9.503, 5.395], [5.589, 1.492, 7.741], [9.308, 4.6, 5.431], [8.527, 4.312, 8.899], [8.251, 1.633, 4.4]], "O": [[9.967, 9.603, 2.237], [4.588, 9.916, 4.276], [9.353, 4.617, 7.232], [8.982, 6.154, 4.811], [6.394, 3.161, 1.137], [0.994, 3.902, 5.115], [5.101, 9.809, 6.963], [6.477, 0.115, 1.288], [1.946, 0.671, 0.472], [3.19, 2.617, 5.199], [1.511, 0.408, 5.786], [4.799, 5.26, 1.15], [3.0, 3.312, 0.657], [8.859, 2.628, 9.058], [9.948, 1.461, 4.3], [6.977, 0.872, 8.526], [5.032, 8.821, 9.396], [7.269, 0.565, 5.294], [4.204, 1.896, 8.717], [3.148, 4.343, 3.089], [6.829, 7.67, 0.754], [1.034, 7.968, 9.809], [4.455, 8.553, 1.926], [6.651, 7.851, 5.441], [0.468, 8.29, 7.261], [3.564, 5.423, 5.831], [9.325, 6.851, 1.535], [2.21, 5.83, 1.126], [4.405, 1.545, 2.177], [7.134, 5.537, 2.176], [0.025, 5.119, 9.555], [2.251, 8.787, 3.447], [4.769, 7.141, 7.254], [5.918, 2.77, 6.632], [7.118, 5.043, 9.559], [2.892, 8.718, 8.017], [9.008, 0.136, 0.041], [1.972, 6.237, 7.984], [9.39, 0.6, 7.415], [8.026, 3.323, 5.021], [1.974, 3.39, 8.144], [4.355, 7.338, 4.222], [4.19, 4.574, 8.646], [7.824, 1.408, 2.725], [6.118, 5.051, 5.268], [5.696, 2.593, 4.007], [2.185, 1.428, 3.279], [9.579, 8.982, 5.017], [7.79, 8.215, 3.002]], "Si": [[5.649, 8.783, 0.87], [7.787, 6.982, 1.887], [6.345, 4.73, 0.954], [8.53, 1.098, 8.74], [3.367, 3.226, 8.96], [1.596, 7.832, 8.27], [0.204, 9.653, 6.395], [3.32, 4.773, 1.558], [3.831, 8.61, 3.442], [6.346, 3.477, 5.265], [4.498, 8.632, 7.922]]}}, "run_times": ["a learned potential's quench at 7 K/ps in LAMMPS, 4 melts to a run, 4 runs (399 to 404 atoms): 2,974 to 3,330 s each on 4 vCPUs (Intel Xeon).", "a learned potential's quench of 6 small cells in LAMMPS (81 atoms): 166 s on 4 vCPUs (Intel Xeon).", "r²SCAN relaxation, 6 runs (78 to 81 atoms): 19 to 25 s each on 16 vCPUs (AMD EPYC).", "r²SCAN single point, 6 runs (78 to 81 atoms): 7 to 9 s each on 16 vCPUs (AMD EPYC).", "HSE06 single point, 6 runs (78 to 81 atoms): 13 to 23 s each on 16 vCPUs (AMD EPYC, Intel Xeon)."]}